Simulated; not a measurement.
{"property": "nucleation of a metal on a surface: a small cluster, flat against heaped", "metal": "Au", "atoms": 2, "substrate": "bare TiN(100)", "series": ["Au clusters on bare TiN(100), by the number of atoms", "Clusters of 2 atoms on bare TiN(100), by the metal", "Clusters of 2 Au atoms, by the substrate"], "slab": "The slab was cut from the bulk crystal, with 4 atomic layers. The lowest 2 are held at the bulk's places. Its cell has 104 atoms. ", "method": "Plane-wave PAW DFT, with a dipole correction, a 3×3 k-mesh and 0.15 eV of Gaussian smearing, from which the energies are extrapolated to none. r²SCAN+rVV10 (cutoff 510 eV) chose the structures. RPBE (510 eV) and PBEsol (510 eV) relaxed those again wherever they give a value, with no wider search. All are on r²SCAN+rVV10's lattice. In the DFT code each final energy had a search for lower electronic states with collinear spins, which doesn't try every magnetic order. There is no spin–orbit, zero-point or thermal term, and no vibrations were calculated. The free atom is in each method's lowest state, which needn't be the real atom's.", "search": "The learned potentials PET-MAD-S v1.6.0 and PET-OMat-S v1.0.0 (with D3) and a third one relaxed 350 random, grown and altered starts, and any that split or came within 4.3 Å of its periodic image was dropped. r²SCAN+rVV10 at 450 eV on a 2×2 k-mesh shifted off Γ began to relax 15 of their low structures, and went on with 8, of which 4 had the full settings. A potential also chose some of the relaxations' steps, but every structure here ends on DFT's own forces (at most 0.06 eV/Å, or 0.08 in the other relaxed methods).", "definitions": "A cluster is heaped if an atom sits on top of others, or stands over 1.2 Å above one and clearly further from the slab, so an upright one counts. Any other is called flat, and can be tilted, puckered or even three-dimensional. Either may be a saddle. One under which a bond of the slab has parted counts apart, as reacted. Reactions, alloying and defects weren't searched for. But for their difference, the energies are of the lower of flat and heaped, and a positive binding is a gain.", "known_errors": "This method missed our own marks against measurements. In r²SCAN+rVV10, dimers' binding on metals had a median error of 47% (0.09 eV; always guessing the measured median gives 34%), too strong in 6 of 14, with the right sign in 10 of 11 changes over 0.1 eV. Lone atoms' binding, nearly all on metals, had a median error of 26% (0.53 eV; always guessing the measured median gives 15%), too strong in 21 of 26, with the right sign in 48 of 62 changes over 0.1 eV. Whether the flat cluster of six is the lower gave the observed wetting in 50 of 59 pairs, and wrongly said 'wets' in 9 and 'does not wet' in 0, while guessing that metals alone are wetted gets 50. No nitride, silica or passivated face was among these. A search of twice the effort from another seed, on 25 random pairs of this sort, ended over 0.1 eV lower for 8 of 129 structures and as much higher for 1 (by at most 1.2 eV, or 11% of that one's binding against free atoms). It found 6 forms that the first hadn't, and missed 3. With a denser mesh (and a metal one layer thicker) or a wider sheet, the binding per atom of 12 clusters of four against free atoms moved by at most 0.09 eV (2%). Heaped less flat moved by at most 0.11 eV (10% of its mean size), but for one case whose new search missed the lowest heap, by 2.0 eV.", "doubts": ["Some of these results are doubtful; see the notes after them."], "energies_eV": {"heaped less flat, for the whole cluster (positive if flat is lower)": {"r²SCAN+rVV10": 0.81, "RPBE": 0.43, "PBEsol": 0.42}, "binding per atom, against lone adatoms": {"r²SCAN+rVV10": 0.03, "RPBE": -0.12, "PBEsol": 0.07}, "binding of the last atom, against a lone adatom": {"r²SCAN+rVV10": 0.07, "RPBE": -0.23, "PBEsol": 0.14}, "energy per atom over the bulk metal": {"r²SCAN+rVV10": 0.95, "RPBE": 0.51, "PBEsol": 1.08}, "binding per atom, against free atoms": {"r²SCAN+rVV10": 2.87, "RPBE": 1.95, "PBEsol": 2.65}}, "agreement_on_the_sign": {"heaped less flat, for the whole cluster (positive if flat is lower)": "all 3 methods agree", "binding per atom, against lone adatoms": "the methods disagree"}, "structures_in_r²SCAN+rVV10": {"surface_cell_ang": [[10.77, 0.0], [0.0, 10.77]], "flat": {"shape": "a line", "raised_atoms": 0, "distances_between_neighbours_ang": [2.82], "each_atom's_nearest_in_the_slab_ang": ["Ti 2.72, N 2.79, Ti 2.85, N 3.00", "Ti 2.55"], "heights_over_the_clean_slab's_highest_atom_but_H_ang": [2.31, 2.53], "largest_move_of_a_slab_atom_but_H_ang": 0.17, "bader_charge_e": -1.09, "atoms'_Hirshfeld_moments_muB": [0.0, 0.0], "moment_of_the_cell_muB": 0.0, "work_function_eV": 4.03, "binding_within_the_cluster_lifted_off_and_frozen_eV": 2.0, "binding_of_that_frozen_cluster_to_the_slab_eV": 3.73, "distance_to_its_periodic_image_ang": 8.4, "atoms_from_its_middle_ang": ["Au 0.63 -1.26 -0.11", "Au -0.63 1.26 0.11"], "nearest_slab_atoms_ang": ["Ti -0.77 1.62 -2.41", "Ti 0.08 -2.54 -2.44", "N -0.39 -0.45 -2.58", "Ti 1.70 -0.07 -2.48", "N 2.18 -2.15 -2.52", "N 1.32 2.02 -2.46"]}, "heaped": {"shape": "a line", "raised_atoms": 1, "distances_between_neighbours_ang": [2.48], "each_atom's_nearest_in_the_slab_ang": ["N 2.08", "N 4.56"], "heights_over_the_clean_slab's_highest_atom_but_H_ang": [2.03, 4.51], "largest_move_of_a_slab_atom_but_H_ang": 0.06, "bader_charge_e": -0.36, "atoms'_Hirshfeld_moments_muB": [0.0, 0.0], "moment_of_the_cell_muB": 0.0, "work_function_eV": 3.68, "binding_within_the_cluster_lifted_off_and_frozen_eV": 2.47, "binding_of_that_frozen_cluster_to_the_slab_eV": 2.45, "distance_to_its_periodic_image_ang": 10.8, "atoms_from_its_middle_ang": ["Au -0.05 -0.04 -1.24", "Au 0.05 0.04 1.24"], "nearest_slab_atoms_ang": ["N -0.12 -0.10 -3.32", "Ti 2.01 0.32 -3.40", "Ti -0.54 2.03 -3.40", "Ti 0.30 -2.22 -3.40", "Ti -2.24 -0.52 -3.41"]}}, "lone_adatom": {"binding_against_the_free_atom_eV": {"r²SCAN+rVV10": 2.83, "RPBE": 2.07, "PBEsol": 2.58}, "in_r²SCAN+rVV10": {"each_atom's_nearest_in_the_slab_ang": ["Ti 2.52"], "heights_over_the_clean_slab's_highest_atom_but_H_ang": [2.55], "largest_move_of_a_slab_atom_but_H_ang": 0.19, "bader_charge_e": -0.62, "atoms'_Hirshfeld_moments_muB": [0.0], "moment_of_the_cell_muB": 0.0, "work_function_eV": 3.58}}, "free_atom's_unpaired_electrons": {"r²SCAN+rVV10": 1.0, "RPBE": 1.0, "PBEsol": 1.0}, "bulk_metal_cohesive_energy_eV": {"r²SCAN+rVV10": 3.82, "RPBE": 2.46, "PBEsol": 3.73}, "clean_slab_in_r²SCAN+rVV10": {"work_function_eV": 2.77}, "notes_on_the_results": {"doubts": ["The program questioned the state or energy of the lone adatom in r²SCAN+rVV10 (unconfirmed_nonmagnetic_state) and the flat cluster in r²SCAN+rVV10 (unconfirmed_nonmagnetic_state)."]}, "run_times": ["relaxations with a learned potential, and not DFT, 5 runs (105 to 106 atoms): 1 to 8 s each on one shared H100.", "search for a cluster's structures on the learned potential PET-MAD-S v1.6.0, 2 runs (105 to 106 atoms): 211 to 403 s each on 8 vCPUs (AMD EPYC).", "search for a cluster's structures on the learned potential PET-OMat-S v1.0.0, 2 runs (105 to 106 atoms): 205 to 209 s each on 8 vCPUs (AMD EPYC).", "r²SCAN+rVV10 points of a first look at a cluster, in the DFT code, 6 runs (105 to 106 atoms): 84 to 136 s each on 8 vCPUs (AMD EPYC).", "r²SCAN+rVV10 points of a first look at a cluster (first steps chosen on PET-MAD-S v1.6.0, corrected to them), in the DFT code, 6 runs (105 to 106 atoms): 107 to 122 s each on 8 vCPUs (AMD EPYC).", "r²SCAN+rVV10 points of a first look at a cluster (first steps chosen on PET-OMat-S v1.0.0, corrected to them), in the DFT code, 8 runs (105 to 106 atoms): 97 to 143 s each on 8 vCPUs (AMD EPYC).", "r²SCAN+rVV10 points that relax a cluster (first steps chosen on PET-OMat-S v1.0.0, corrected to them), in the DFT code, 2 runs (106 atoms): 140 to 176 s each on 8 vCPUs (AMD EPYC).", "r²SCAN+rVV10 points that relax a cluster, with the search for lower states (first steps chosen on PET-MAD-S v1.6.0, corrected to them), in the DFT code, 3 runs (105 to 106 atoms): 676 to 1,111 s each on 32 vCPUs (AMD EPYC, Intel Xeon).", "r²SCAN+rVV10 points that relax a cluster, with the search for lower states (first steps chosen on PET-OMat-S v1.0.0, corrected to them), in the DFT code, 3 runs (105 to 106 atoms): 368 to 948 s each on 32 vCPUs (AMD EPYC).", "RPBE points that relax a cluster, with the search for lower states (first steps chosen on PET-MAD-S v1.6.0, corrected to them), in the DFT code, 2 runs (105 to 106 atoms): 283 to 310 s each on 32 vCPUs (AMD EPYC).", "PBEsol points that relax a cluster, with the search for lower states (first steps chosen on PET-MAD-S v1.6.0, corrected to them), in the DFT code, 2 runs (105 to 106 atoms): 274 to 340 s each on 32 vCPUs (AMD EPYC).", "r²SCAN+rVV10 single points of a cluster lifted off its slab, with the search for lower states, in the DFT code, 2 runs (2 atoms): 40 to 52 s each on 8 vCPUs (AMD EPYC).", "RPBE points that relax a cluster, with the search for lower states (first steps chosen on PET-OMat-S v1.0.0, corrected to them), in the DFT code (106 atoms): 263 s on 32 vCPUs (AMD EPYC).", "PBEsol points that relax a cluster, with the search for lower states (first steps chosen on PET-OMat-S v1.0.0, corrected to them), in the DFT code (106 atoms): 271 s on 32 vCPUs (AMD EPYC).", "r²SCAN+rVV10 relaxation of a clean slab (104 atoms): 848 s on 16 vCPUs (AMD EPYC).", "test of whether clusters break a slab's bonds, on the learned potential PET-MAD-S v1.6.0 (108 atoms): 157 s on 4 vCPUs (AMD EPYC).", "test of whether clusters break a slab's bonds, on the learned potential PET-OMat-S v1.0.0 (108 atoms): 132 s on 4 vCPUs (AMD EPYC).", "drawing of a cluster's random starts, 14 runs (105 to 110 atoms): 1 to 3 s each on 4 vCPUs (AMD EPYC).", "RPBE relaxation of a clean slab, 2 runs (104 atoms): 47 to 375 s each on 16 vCPUs (AMD EPYC).", "PBEsol relaxation of a clean slab, 2 runs (104 atoms): 39 to 333 s each on 16 vCPUs (AMD EPYC).", "r²SCAN+rVV10 single point of a clean slab, with the search for lower states, in the DFT code (104 atoms): 805 s on 16 vCPUs (AMD EPYC).", "r²SCAN+rVV10 states of a free atom in the DFT code (1 atoms): 33 s on 8 vCPUs (AMD EPYC).", "r²SCAN+rVV10 relaxation of a bulk metal in the DFT code (1 atoms): 11 s on 8 vCPUs (AMD EPYC).", "RPBE single point of a clean slab, with the search for lower states, in the DFT code (104 atoms): 346 s on 16 vCPUs (AMD EPYC).", "RPBE states of a free atom in the DFT code (1 atoms): 12 s on 8 vCPUs (AMD EPYC).", "RPBE relaxation of a bulk metal in the DFT code (1 atoms): 10 s on 8 vCPUs (AMD EPYC).", "PBEsol single point of a clean slab, with the search for lower states, in the DFT code (104 atoms): 349 s on 16 vCPUs (AMD EPYC).", "PBEsol states of a free atom in the DFT code (1 atoms): 11 s on 8 vCPUs (AMD EPYC).", "PBEsol relaxation of a bulk metal in the DFT code (1 atoms): 8 s on 8 vCPUs (AMD EPYC)."]}